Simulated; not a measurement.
{"formula": "YNi4Sn6", "space_group": "I-42m", "property": "orbital make-up of the electronic states", "method": {"name": "r²SCAN, with Löwdin's projections of the states", "program": "our DFT code", "known_error": "In our tests on 61 crystals, our DFT code and VASP agreed within 0.05 eV on a centre and 1 point on a share nine times in ten, but another choice of orbitals often changes a share by 10 to 60% of itself, and typically moves a centre by 0.1 eV, or by 0.3 for an early metal's d and 0.7 for a metal's p."}, "notes": ["Our DFT code projects the states on free atoms' orbitals, made orthogonal by Löwdin's method, and our own script averages over energy, so counts and shares are approximate.", "A shell's centre is the mean energy of the middle 80% of its filled states, over all its element's atoms, and its marks are the means around their 10% and 90% points. Its count includes its share of the bonds, so a formally empty shell has one too.", "Energies are from the Fermi level, and states are counted down to −12 eV, or −17 for Y 4d, Sn 5s and Sn 5p. A shell may have gaps between its marks, so its centre is a mean and needn't be a level. Weight in a distant band can pull a mark far out, and the centre too.", "Densities of states are of both spins, and are converged to about 5%, except beside narrow peaks and in dips. Those at the Fermi level are averaged over about 0.1 eV, so beside a steep edge they take in its tail.", "The rest of the states lies in shells that aren't named, such as most elements' outer s, or in no orbital, as between the atoms. Most metals' empty p shells aren't projected on, so their neighbours' counts and shares take in part of that weight.", "The d shell of Y is wide enough to take in part of the neighbours' states, so its weight in the filled states and at the Fermi level can be too high.", "These states are calculated without spin–orbit coupling, which would split Sn 5p."], "structure": {"cell": {"a": 6.764, "c": 9.324}, "sites": [["Y", "2a", 0, 0, 0], ["Ni", "8i", 0.1766, 0.1766, 0.4284], ["Sn", "4c", 0, 0.5, 0], ["Sn", "8i", 0.1729, 0.1729, 0.7073]], "relaxed_in": "r²SCAN", "starting_structure": "a guess, made by putting other elements into a structure that a learned potential had relaxed, and scaling its cell"}, "values": {"filled_shells": {"Y 4d": {"electrons_per_atom": 2.2, "centre_eV": -2.89, "lower_mark_eV": -7.8, "upper_mark_eV": -0.3}, "Ni 3d": {"electrons_per_atom": 9.0, "centre_eV": -2.37, "lower_mark_eV": -3.7, "upper_mark_eV": -1.2}, "Sn 5s": {"electrons_per_atom": 1.5, "centre_eV": -7.92, "lower_mark_eV": -10.6, "upper_mark_eV": -3.2}, "Sn 5p": {"electrons_per_atom": 2.7, "centre_eV": -3.81, "lower_mark_eV": -8.0, "upper_mark_eV": -1.1}}, "states_at_the_fermi_level_per_eV_per_atom": 0.46, "mean_states_per_eV_per_atom_in_ranges_from_the_fermi_level": {"−1.5 to 0 eV": 0.43, "−0.3 to 0 eV": 0.53, "0 to 0.3 eV": 0.51, "0 to 1.5 eV": 0.48}, "shares_at_the_fermi_level_percent": {"Ni 3d": 37, "Sn 5p": 34, "Y 4d": 12, "Sn 5s": 12, "the rest": 5}, "states_at_the_fermi_level_per_eV_per_atom_of_its_element": {"Y 4d": 0.62, "Ni 3d": 0.47, "Sn 5s": 0.1, "Sn 5p": 0.29}}, "ground_state": {"method": "r²SCAN", "program": "our DFT code", "energy_above_hull_meV_per_atom": 89, "magnetic_order": "none"}, "notes_on_the_results": {"notes": ["Within 1.5 eV of the Fermi level the density of states, per eV and atom and averaged over about 0.1 eV, is highest (0.62) at −0.55 eV. Within 1.5 eV of the Fermi level it is lowest (0.20) at −1.40 eV."]}, "run_times": {"this_property": ["Our DFT code, r²SCAN single point with density of states (11 atoms, 8×8×8 k-mesh, 14×14×14 k-mesh for the density of states): 55 s on 16 vCPUs (AMD EPYC)."]}}